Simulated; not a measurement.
{"capacitor": "A film of wurtzite Al₀.₆₇Sc₀.₃₃N (0001), 8 cation planes thick, at the polar bulk's lattice, between Al(111) electrodes, polarised upwards, with one N vacancy in the outermost layer at the bottom face", "model": "It's a periodic stack at 0 K, which starts as one domain with abrupt, coherent interfaces, though the search may move their outermost anions. One slab of the electrode joins the film's top to the next image's bottom, which shorts the capacitor. The cell's area is 55.3 Å², each plane has 6 of the film's cations, and the electrodes are strained onto it. The alloy is one ordered arrangement, with the same composition in every layer, and its rarer cations in zigzag chains of neighbours across the film, so its gap can differ from a random alloy's. Unless a change is named, the film starts stoichiometric, in whole bilayers. Polarisation is counted from the flat, layered form's, so it points to the metal-polar face.", "method": "Plane-wave PAW DFT in VASP 6.6.1 at 520 eV, with 3 irreducible k-points, Gaussian smearing of 0.15 eV and no spin. For each face the learned potential PET-MAD proposed structures, from a basin-hopping search of the registry and the outermost atoms' places, at one orientation of the electrode. Where it found several low ones, they were ranked by three DFT steps each, in a film of 6 cation planes whose middle was held as in the bulk. The whole stack's atoms and its third cell vector were then relaxed in r²SCAN+rVV10, with PET-MAD proposing the steps. Every other method is a single point on that structure. In that relaxed stack PET-MAD tried 6 anions to take. After three DFT steps its best starts had 0.00 eV, 0.06 eV and 0.00 eV (from the unrelaxed site) over the one that was relaxed in r²SCAN+rVV10, as a neutral cell. The defect repeats every 55 Å² (1.8×10¹⁴ cm⁻²), with its nearest image 5.6 Å away. A defect can trade electrons with the electrodes, and a charged one is then a sheet of charge, which can cost more than a dilute one would. The N goes to N₂ at 0 K, with no zero-point energy or correction of the molecule's binding. Where atoms took each other's sites, the defect is given where it ended. The emptied site is carried with the cation planes beside it. The bands' shifts are those of the electrostatic potential at the cations. A barrier is the distance from the Fermi level to the film's band edge, extrapolated to its outermost cations along the straight line of the electrostatic potential at its middle's atoms, whose slope is the field. In a polar (001) fluorite that line is fitted with a tail from each face, which falls to 31% a plane, so its field is the one that the middle would have without the faces' distortions. r²SCAN+rVV10's edges are those of a crystal that repeats the film's middle, on a Γ-centred mesh and without spin–orbit coupling. A layer's offset is null where it lacks a fifth or more of the bulk's anions.", "known_errors": "These energies have no measured values to be checked against. Faces of nearly the same energy can have very different barriers, and the search can miss a lower one. Between HfO₂, Hf₀.₅Zr₀.₅O₂ and ZrO₂ on one electrode, beyond the usual shift between those films, 30% of the barriers differed by over 0.25 eV (14% of their mean), and the worst by 2.5 eV, which can reverse the change on switching. So such a difference may come from the face that was found, and not from the film or electrode.", "numerical_checks": "The relaxation took 4 DFT points, and left a largest force of 0.016 eV/Å. A single point with spin ended with no moment over 0.05 µB.", "the_film's_bulk": {"lattice": "stress-free", "atoms_in_its_cell": 12, "that_cell's_r²SCAN+rVV10_edges_A": [5.636, 5.657, 4.96], "angles_deg": [90.0, 90.0, 119.9], "gaps_eV": {"r²SCAN+rVV10": 3.28, "PBEsol": 2.8, "LDA": 2.75, "RPBE": 2.94, "TASK": 3.93, "HSE06": 4.2}, "the_polar_phase's_r²SCAN+rVV10_polarisation_across_the_film_uC_per_cm2": 106.3, "its_PBEsol_optical_permittivity": 5.7}, "the_electrodes": {"crystal": "fcc Al", "face": "Al(111)", "r²SCAN+rVV10_bulk_a_b_c_A": [3.984, 3.984, 3.984], "principal_strains_to_fit_the_film_percent": [0.5, 0.0], "atomic_planes": 5, "atoms_in_its_first_plane": {"Al": 8}}, "energy_to_make_it_eV": {"r²SCAN+rVV10": 3.59, "PBEsol": 3.18, "LDA": 3.65, "RPBE": 2.62, "the_methods_agree_in_sign": "yes", "PBEsol_on_a_finer_k-mesh": 3.21}, "without_the_defect": {"outcome": "It stays polar, with 101% of the bulk's polarisation across its middle.", "r²SCAN+rVV10_barriers_at_the_bottom_and_top_eV": {"for_electrons": [0.99, 1.13], "for_holes": [2.35, 2.22]}, "r²SCAN+rVV10_upward_field_MV_per_cm": 0.8}, "r²SCAN+rVV10_surroundings": {"the_emptied_site": {"height_above_the_bottom_cation_plane_A": -0.56, "its_nearest_atoms_before_A": "Al 1.86; Al 1.87; Al 1.92; Sc 2.14", "and_after_A": "Al 1.79; Al 1.85; Al 2.10; Sc 2.15; N 2.93"}, "electrons_that_the_electrode's_own_atoms_gain_at_the_bottom_and_top_by_Bader": [0.8, 0.02], "cation_planes_from_the_bottom": {"height_A": [0.0, 2.49, 4.99, 7.47, 9.95, 12.43, 14.9, 17.42], "cations'_offset_above_their_layer's_anions_A": [0.45, 0.51, 0.52, 0.51, 0.51, 0.51, 0.5, 0.55], "that_offset_in_the_bulk_A": [0.5, 0.5, 0.5, 0.5, 0.5, 0.5, 0.5, 0.5], "states_at_the_Fermi_level_per_eV_and_cation": [0.05, 0.0049, 0.00076, 0.00013, 0.00016, 0.00089, 0.0077, 0.056], "cations'_mean_Bader_charge_e": [1.99, 2.23, 2.22, 2.23, 2.23, 2.23, 2.23, 2.05], "that_offset_without_the_defect_A": [0.49, 0.51, 0.51, 0.51, 0.51, 0.5, 0.5, 0.54], "the_defect's_shift_of_the_bands_against_the_Fermi_level_eV": [-0.26, -0.04, -0.01, -0.01, 0.0, 0.01, 0.01, 0.01]}}, "r²SCAN+rVV10_structure": {"formula": "Sc16N47Al72", "cell_A": [[5.636, 0.0, 0.0], [0.0, 9.81, 0.0], [-2.66, 2.424, 32.293]], "only_these_atoms_are_printed": "those within 4.5 Å of the defect", "the_emptied_site_x_y_z_A": [1.72, 6.73, -0.56], "atoms_x_y_z_A": "Al 5.53 9.64 -3.15; Al 2.81 5.08 -3.08; Al 1.32 7.20 -2.57; Al 1.66 2.74 -2.43; Al 4.14 7.48 -2.39; Al 5.36 4.96 -2.27; Al 2.35 9.81 -2.26; N 1.76 3.06 -0.53; N 4.42 7.87 -0.53; N 4.94 4.85 -0.32; N 2.03 9.81 -0.29; Sc 2.77 4.88 -0.22; Sc 5.50 9.74 -0.20; Al 5.63 6.57 0.08; Al 2.68 8.09 0.10; Al 0.02 3.17 0.12; N 0.03 6.66 1.95; N 2.83 8.00 1.97; N 2.62 4.89 2.00; N 5.42 9.77 2.03; Sc 1.86 9.80 2.41; Sc 4.70 4.87 2.42; Al 4.62 8.12 2.52; Al 1.82 6.54 2.53"}, "notes_on_the_results": {"doubts": ["In this stack, the bottom electrode's plane 1, counted from the film, rearranged, with atoms 0.4 Å (rms) from its crystal's sites.", "In the capacitor that it's compared with, the bottom electrode's plane 1, counted from the film, rearranged, with atoms 0.4 Å (rms) from its crystal's sites."]}, "run_times": ["r²SCAN+rVV10 relaxation of the film's bulk crystal in VASP (12 atoms): 1,844 s on 32 vCPUs (AMD EPYC).", "r²SCAN+rVV10, PBEsol, LDA, RPBE, TASK band edges of the film's bulk crystal in VASP (12 atoms): 82 s on 32 vCPUs (Intel Xeon).", "HSE06 band edges of the film's bulk crystal in VASP (12 atoms): 927 s on 32 vCPUs (AMD EPYC).", "r²SCAN+rVV10 Berry phases and PBEsol optical permittivity of the film's bulk crystal in VASP (12 atoms): 672 s on 32 vCPUs (AMD EPYC).", "r²SCAN+rVV10 relaxation of an electrode's bulk crystal in VASP (4 atoms): 194 s on 16 vCPUs (AMD EPYC).", "r²SCAN+rVV10 relaxation and single points of a molecule in VASP (2 atoms): 178 s on 16 vCPUs (AMD EPYC).", "search for an interface's structure with the learned potential PET-MAD, 2 runs (88 atoms): 438 to 482 s each on 32 vCPUs (Intel Xeon).", "first relaxation of a capacitor with the learned potential PET-MAD, 6 runs (112 to 136 atoms): 15 to 31 s each on 8 vCPUs (AMD EPYC, Intel Xeon).", "r²SCAN+rVV10 relaxation of a capacitor in VASP, with steps from PET-MAD, 9 runs (112 to 136 atoms): 1,036 to 2,783 s each on 32 vCPUs (AMD EPYC, Intel Xeon).", "search for a defect's site with the learned potential PET-MAD (136 atoms): 65 s on 32 vCPUs (AMD EPYC).", "r²SCAN+rVV10 single point of a capacitor in VASP, with Bader charges by critic2, 2 runs (135 to 136 atoms): 701 to 707 s each on 32 vCPUs (AMD EPYC).", "PBEsol, LDA, RPBE single points of a capacitor in VASP, 2 runs (135 to 136 atoms): 631 to 1,157 s each on 32 vCPUs (AMD EPYC).", "PBEsol single point of a capacitor in VASP, 2 runs (135 to 136 atoms): 477 to 631 s each on 32 vCPUs (AMD EPYC, Intel Xeon).", "r²SCAN+rVV10 single point of a capacitor with spin in VASP, 2 runs (135 to 136 atoms): 1,542 to 1,771 s each on 32 vCPUs (AMD EPYC, Intel Xeon).", "TASK single point of a capacitor in VASP (136 atoms): 753 s on 32 vCPUs (AMD EPYC).", "r²SCAN+rVV10 band edges and Berry phase of a crystal that repeats the film's middle in VASP (12 atoms): 106 s on 32 vCPUs (AMD EPYC)."]}